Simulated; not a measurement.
{"formula": "Ti2Ni2GeSb", "space_group": "I-42d", "property": "Bader charges", "method": {"name": "r²SCAN, with Bader's analysis of the density", "program": "our DFT code", "known_error": "In our tests on over 100 crystals, our DFT code's and VASP's mean charges of an element differed by 0.01 e in the median, and by about 0.3 e at most, in perchlorates, where our DFT code's match a calculation with all the electrons."}, "notes": ["A Bader charge is not an oxidation state: in a salt it's usually smaller, and in an alloy it also counts how the atoms share the space.", "Our own script averages the atoms' charges, and gives any maximum of the density on a bond between two like atoms of a non-metal or metalloid to those atoms.", "Electrons between the atoms, as in an electride, count as an atom's unless the density has a maximum there.", "The values leave out spin–orbit coupling."], "structure": {"cell": {"a": 5.778, "c": 11.509}, "sites": [["Ti", "8c", 0, 0, 0.2444], ["Ni", "8d", 0.2396, 0.25, 0.125], ["Ge", "4a", 0, 0, 0], ["Sb", "4b", 0, 0, 0.5]], "relaxed_in": "r²SCAN", "starting_structure": "a guess, made by putting other elements into another crystal's structure, and relaxing or resizing it with learned potentials"}, "values": {"mean_charges_e": {"Ti": 1.41, "Ni": -0.89, "Ge": -0.52, "Sb": -0.51}, "mean_basin_volumes_Å3": {"Ti": 10.8, "Ni": 15.2, "Ge": 19.9, "Sb": 24.3}}, "ground_state": {"method": "r²SCAN", "program": "our DFT code", "energy_above_hull_meV_per_atom": 39, "magnetic_order": "none"}, "run_times": {"this_property": ["Our DFT code, r²SCAN single point with Bader charges (12 atoms, 432 k-points): 73 s on 4 vCPUs (AMD EPYC)."]}}